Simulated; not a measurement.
{"series": "Pairs of Al on a site of Hf with a defect on a site of O in polar orthorhombic HfO2, at the charge 0", "what_changes": "the partner", "about": "These values are gathered from the members' own records, and the series may have further members that aren't given here. A pair of members is compared in the methods that have both. The methods disagree on it if two put it in opposite orders, each by more than any stated margin, and it's otherwise too close to tell if one is within that margin. Signs are counted likewise. A percentage is null where the mean size is within the margin. Agreement between methods doesn't show that they're right.", "quantities": [{"quantity": "the relaxation volume, in Å³", "methods_and_checks": ["Plane-wave PAW DFT, from supercells' stresses, with each method on its own lattice. Against measurements, and as a share of their mean size, HSE06 missed the volumes of 12 dopants in Si, Ge, GaAs and diamond by 20% on average, the pressure shifts of 16 levels in Si, Ge, GaAs and InP by 19%, and the traceless dipoles of 6 defects in Si and diamond by 26%, with every clear sign right. Most of those levels' shifts are largely the band's own. No other host was checked, and so no oxide or nitride."], "members": [{"member": "F on a site of O", "HSE06": -1.6, "DD-r²SCAN": -2.1, "r²SCAN": -1.8}, {"member": "a vacancy of O", "HSE06": -7.0, "DD-r²SCAN": -7.2, "r²SCAN": -7.1}], "agreement": {"margin": 0.7, "all methods": {"on_each_member's_sign": {"agree": 2, "disagree": 0}, "on_each_pair's_order": {"agree": 1, "disagree": 0}}, "DD-r²SCAN against HSE06": {"on_each_member's_sign": {"agree": 2, "disagree": 0}, "on_each_pair's_order": {"agree": 1, "disagree": 0}, "mean_difference": -0.35, "mean_absolute_difference_as_percent_of_the_mean_size": 8.1, "mean_absolute_difference_in_changes_between_members_as_percent_of_their_mean_size": 5.6}, "r²SCAN against HSE06": {"on_each_member's_sign": {"agree": 2, "disagree": 0}, "on_each_pair's_order": {"agree": 1, "disagree": 0}, "mean_difference": -0.15, "mean_absolute_difference_as_percent_of_the_mean_size": 3.5, "mean_absolute_difference_in_changes_between_members_as_percent_of_their_mean_size": 1.9}}}]}